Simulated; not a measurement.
{"material": "Pnma MoO₃(100) on P-4m2 AlGaAs₂(100) [zincblende (110)]", "family": "junctions of semiconductors and insulators", "design": {"substrate": "AlGaAs2", "film": "MoO3", "fit": 1}, "method": "One abrupt interface between two stoichiometric slabs in vacuum, at 0 K, with the film strained to the substrate. Indices are on the axes of each space group's standard setting. Each crystal was relaxed beforehand in r²SCAN+rVV10 in VASP. The learned potential PET-MAD ranked its faces and endings, and with D3 chose the arrangement, and but for magnetic metals and some other magnets set the film's thinning and inner displacements and each slab's far face, which DFT holds as they are. r²SCAN+rVV10 in our DFT code (PAW, 480 eV, dipole correction) relaxed up to 6 Å on each side of the interface, and the same atoms of each slab alone, for up to three pairs of endings. The values are those of the pair with the highest work of separation less the cost of its two cuts, which is the potential's less what the bare slabs gain in DFT. Band edges are those of the unstrained bulk crystals in HSE06, plus any spin–orbit shift from r²SCAN in VASP, lined up by the atoms' potentials in each slab's middle, and followed to the interface along any field there.", "check_against_measurements": {"summary": "The valence offsets were compared with published measurements on 103 pairs, whatever face was measured, and the conduction offsets on 40, many of them derived from measured gaps. They were 0.91 and 0.93 eV off (root mean square). Half of the valence offsets were within 0.38 eV, but 19 missed by over 1 eV, and the worst by 3.9 eV. Sorted afterwards, those with a face that is said to be made neutral by a partly filled plane, or with a warning of a field, did no better than predicting no change, and those with a gap of over 6 eV were about 1.2 eV off. The work and the dipole are unchecked. About a fifth of the library was added after this comparison: most of its magnets, ordered alloys and semimetals, every crystal of over 24 atoms, and those with Pr, Nd or a noble gas.", "properties": {"valence offset": {"bar": "missed, with a mean error in a change of 0.92 eV, against a bar of 0.35 and 1.76 for predicting no change", "least_change_taken_as_resolved": "0.95 eV"}, "conduction offset": {"bar": "missed, with a mean error in a change of 0.70 eV, against a bar of 0.35 and 1.42 for predicting no change", "least_change_taken_as_resolved": "0.95 eV"}}}, "warnings": ["Under this face, AlGaAs₂'s ordered cell has planes with unlike shares of Ga and Al, where a random alloy's are alike. So its bare levels and the values belong to this ordering and ending, and needn't be the alloy's.", "AlGaAs₂ is a small ordered cell, which stands for a crystal whose mixed atoms are usually disordered. Its gap and band edges may differ from a random one's by a few tenths of an eV.", "Nothing tests how far the two crystals would react in time, or whether this interface could be grown. Other faces, endings or oxygen contents can give very different values."], "caution": "Some of these results are doubtful; see the notes after them.", "substrate": {"formula": "AlGaAs2", "space_group": "P-4m2", "lattice_lengths_A": [3.996, 3.996, 5.672], "face": "(100)", "cells_in_the_ending": 1, "outer_planes_before_relaxing": "AlAs, GaAs at 2.0 Å", "on_the_relaxed_bare_face": "each element's outermost atom lies at a depth of 0.0 Å for As, 0.7 Å for Al and 2.2 Å for Ga", "hse06_gap_eV": 1.75, "r2scan_rvv10_gap_without_spin_orbit_coupling_eV": 1.46, "spin_orbit_coupling_included": true, "bare_ionisation_energy_eV": 5.42, "bare_electron_affinity_eV": 3.67}, "film": {"formula": "MoO3", "space_group": "Pnma", "lattice_lengths_A": [13.616, 3.687, 3.901], "face": "(100)", "cells_in_the_ending": 1, "outer_planes_before_relaxing": "O, MoO at 1.8 Å, O at 2.2 Å", "on_the_relaxed_bare_face": "each element's outermost atom lies at a depth of 0.0 Å for O and 1.7 Å for Mo", "note": "The lattice lengths are the unstrained crystal's, and the bare levels the strained film's.", "hse06_gap_eV": 3.2, "r2scan_rvv10_gap_without_spin_orbit_coupling_eV": 2.25, "spin_orbit_coupling_included": true, "bare_ionisation_energy_eV": 9.55, "bare_electron_affinity_eV": 6.35}, "fit": "3 cells of MoO₃(100) on 2 of AlGaAs₂(100), with [001] along [010], in 45.3 Å² and 120 atoms; the film is strained by +2.6% and +2.4% in the plane and −2.5% along its normal", "values": {"valence_offset_eV": -2.96, "conduction_offset_eV": -1.51, "work_of_separation_J_per_m2": 0.82, "shortest_distance_across_A": 1.79, "interface_dipole_eV": 1.17, "alignment": "staggered (type II), with the lower conduction edge in MoO₃ and the higher valence edge in AlGaAs₂"}, "standard_errors": {"valence_offset_eV": 0.2, "conduction_offset_eV": 0.2, "interface_dipole_eV": 0.2}, "definitions": {"valence_offset_eV": "The film's valence edge less the substrate's.", "conduction_offset_eV": "The film's conduction edge less the substrate's.", "work_of_separation_J_per_m2": "The energy to part the interface into two relaxed slabs, with the film still strained.", "shortest_distance_across_A": "The shortest distance between an atom of the substrate and one of the film.", "interface_dipole_eV": "How far joining raises the film's levels against the substrate's, from where a common vacuum level puts them.", "standard_errors": "Rough allowances for tied endings, a field in a slab, charge in r²SCAN's bands or a semimetal's gap on the k-mesh. They aren't statistical, and leave out the method's own error."}, "search": ["the learned potential PET-MAD, with D3's dispersion, relaxed 32 placings of 2 pairs of endings, and has a work of separation of 0.99 J/m² for this one", "AlGaAs₂ ends, before relaxing and in one cell of its face, in AlAs, GaAs at 2.0 Å", "MoO₃ ends, before relaxing and in one cell of its face, in O, MoO at 1.8 Å, O at 2.2 Å", "AlGaAs₂'s indices are on its ordered cell's axes, and its (100) is the (110) face of its parent zincblende"], "other_endings": ["in the same DFT with AlGaAs₂ ending in GaAs, AlAs at 2.0 Å, which ranks 0.46 J/m² behind: valence offset −3.00 eV, conduction offset −1.54 eV, dipole +1.03 eV and work of separation 0.36 J/m², with a bare ionisation energy of 5.52 eV for AlGaAs₂ and O–Ga nearest across (its joined cell's furthest atom, of Ga, moved 0.57 Å; less sure, for charge in r²SCAN's own bands)"], "bonding": "shortest distance across 1.79 Å (O–Al, the film's atom first); contacts within 1.17 times their covalent radii and 0.7 Å of both atoms' shortest: O–Al 4.4 per nm² at 1.79–1.82 Å", "structure": {"cell_A": [[3.996, 0.0, 0.0], [0.0, 11.344, 0.0], [0.0, 0.0, 57.6]], "symbols": "Ga As Al As Ga As Al As Ga As Al As Ga As Al As Ga As Al As Ga As Al As Ga As Al As Ga As Al As Ga As Al As Ga As Al As Ga As Al As Ga As Al As O Mo O O O O Mo O O Mo O O O O Mo O O Mo O O O O Mo O O Mo O O O O Mo O O Mo O O O O Mo O O Mo O O O O Mo O O Mo O O O O Mo O O Mo O O O O Mo O O Mo O O O O Mo O", "substrate_atoms": 48, "positions_from_the_learned_potential_A": [[3.99, 10.93, 7.91], [1.99, 4.08, 7.22], [2.0, 2.85, 9.35], [3.99, 1.43, 9.47], [0.0, 11.33, 11.47], [2.0, 4.22, 11.42], [2.0, 2.84, 13.45], [0.0, 1.42, 13.45], [0.0, 0.0, 15.44], [2.0, 4.25, 15.44], [2.0, 2.84, 17.44], [0.0, 1.42, 17.44], [0.0, 0.0, 19.44], [2.0, 4.25, 19.44], [2.0, 2.84, 21.44], [0.0, 1.42, 21.44], [0.0, 0.0, 23.44], [2.0, 4.25, 23.44], [2.0, 2.9, 25.5], [3.99, 1.49, 25.37], [3.99, 0.04, 27.34], [2.0, 4.23, 27.59], [2.0, 2.41, 29.33], [4.0, 1.07, 29.46], [3.99, 5.25, 7.91], [1.99, 9.75, 7.22], [2.0, 8.52, 9.35], [3.99, 7.1, 9.47], [0.0, 5.65, 11.47], [2.0, 9.89, 11.42], [2.0, 8.51, 13.45], [0.0, 7.09, 13.45], [0.0, 5.67, 15.44], [2.0, 9.92, 15.44], [2.0, 8.51, 17.44], [0.0, 7.09, 17.44], [0.0, 5.67, 19.44], [2.0, 9.92, 19.44], [2.0, 8.51, 21.44], [0.0, 7.09, 21.44], [0.0, 5.67, 23.44], [2.0, 9.92, 23.44], [2.0, 8.45, 25.42], [3.99, 7.04, 25.45], [3.99, 5.68, 27.55], [2.0, 9.96, 27.31], [1.98, 8.72, 29.4], [3.98, 7.37, 29.29], [2.13, 0.53, 50.38], [2.35, 0.53, 48.73], [0.09, 0.53, 48.56], [2.05, 9.98, 48.23], [1.98, 0.53, 46.45], [3.95, 9.98, 46.15], [1.68, 9.98, 45.96], [1.89, 9.98, 44.3], [3.89, 0.53, 43.74], [3.68, 0.53, 42.08], [1.96, 0.56, 41.9], [3.99, 9.99, 41.59], [0.05, 0.53, 39.81], [2.08, 9.95, 39.51], [0.36, 10.0, 39.32], [0.15, 10.01, 37.66], [2.15, 0.55, 37.1], [2.35, 0.54, 35.46], [0.09, 0.54, 35.22], [2.04, 10.04, 34.81], [1.98, 0.54, 32.9], [3.97, 10.01, 32.76], [1.68, 10.0, 32.67], [1.95, 9.67, 30.93], [2.13, 8.09, 50.38], [2.35, 8.1, 48.73], [0.09, 8.09, 48.56], [2.05, 6.2, 48.23], [1.98, 8.09, 46.45], [3.95, 6.2, 46.15], [1.68, 6.2, 45.96], [1.89, 6.2, 44.3], [3.89, 8.09, 43.74], [3.68, 8.09, 42.08], [1.96, 8.12, 41.9], [3.99, 6.21, 41.59], [0.05, 8.09, 39.81], [2.08, 6.17, 39.51], [0.36, 6.22, 39.32], [0.15, 6.23, 37.66], [2.15, 8.12, 37.1], [2.36, 8.12, 35.45], [0.09, 8.16, 35.25], [2.07, 6.24, 34.98], [1.99, 8.12, 33.17], [3.93, 6.24, 32.9], [1.67, 6.21, 32.77], [1.91, 6.04, 31.1], [2.13, 4.31, 50.38], [2.35, 4.31, 48.73], [0.09, 4.31, 48.56], [2.05, 2.42, 48.23], [1.98, 4.31, 46.45], [3.95, 2.42, 46.15], [1.68, 2.42, 45.96], [1.89, 2.42, 44.3], [3.89, 4.31, 43.74], [3.68, 4.31, 42.08], [1.96, 4.34, 41.9], [3.99, 2.43, 41.59], [0.05, 4.31, 39.81], [2.08, 2.39, 39.51], [0.36, 2.44, 39.32], [0.15, 2.45, 37.66], [2.15, 4.33, 37.1], [2.39, 4.35, 35.46], [0.12, 4.3, 35.28], [2.06, 2.4, 34.87], [1.97, 4.34, 33.3], [3.95, 2.44, 32.86], [1.67, 2.48, 32.78], [1.95, 2.9, 31.08]], "relaxed_positions_A": [[3.99, 10.93, 7.91], [1.99, 4.08, 7.22], [2.0, 2.85, 9.35], [3.99, 1.43, 9.47], [0.0, 11.33, 11.47], [2.0, 4.22, 11.42], [2.0, 2.84, 13.45], [0.0, 1.42, 13.45], [0.0, 0.0, 15.44], [2.0, 4.25, 15.44], [2.0, 2.84, 17.44], [0.0, 1.42, 17.44], [0.0, 0.0, 19.44], [2.0, 4.25, 19.44], [2.0, 2.84, 21.44], [0.0, 1.42, 21.44], [0.0, 0.0, 23.44], [2.0, 4.25, 23.44], [1.99, 2.92, 25.51], [3.99, 1.48, 25.39], [3.98, 0.05, 27.37], [1.99, 4.26, 27.62], [1.98, 2.43, 29.33], [3.98, 1.06, 29.51], [3.99, 5.25, 7.91], [1.99, 9.75, 7.22], [2.0, 8.52, 9.35], [3.99, 7.1, 9.47], [0.0, 5.65, 11.47], [2.0, 9.89, 11.42], [2.0, 8.51, 13.45], [0.0, 7.09, 13.45], [0.0, 5.67, 15.44], [2.0, 9.92, 15.44], [2.0, 8.51, 17.44], [0.0, 7.09, 17.44], [0.0, 5.67, 19.44], [2.0, 9.92, 19.44], [2.0, 8.51, 21.44], [0.0, 7.09, 21.44], [0.0, 5.67, 23.44], [2.0, 9.92, 23.44], [1.99, 8.45, 25.41], [3.99, 7.04, 25.44], [3.99, 5.72, 27.55], [1.98, 9.96, 27.3], [1.99, 8.79, 29.45], [3.98, 7.46, 29.28], [2.16, 0.57, 50.4], [2.39, 0.57, 48.75], [0.12, 0.57, 48.58], [2.08, 10.02, 48.25], [2.01, 0.57, 46.47], [3.99, 10.02, 46.17], [1.71, 10.02, 45.98], [1.92, 10.02, 44.32], [3.92, 0.57, 43.76], [3.71, 0.57, 42.1], [1.99, 0.6, 41.92], [4.02, 10.03, 41.61], [0.08, 0.57, 39.83], [2.11, 10.0, 39.53], [0.39, 10.04, 39.34], [0.18, 10.05, 37.68], [2.18, 0.59, 37.12], [2.39, 0.59, 35.47], [0.13, 0.58, 35.28], [2.1, 10.07, 34.87], [2.01, 0.59, 33.08], [4.01, 10.07, 32.78], [1.75, 10.04, 32.72], [1.98, 9.76, 30.96], [2.16, 8.13, 50.4], [2.39, 8.14, 48.75], [0.12, 8.13, 48.58], [2.08, 6.24, 48.25], [2.01, 8.13, 46.47], [3.99, 6.24, 46.17], [1.71, 6.24, 45.98], [1.92, 6.24, 44.32], [3.92, 8.13, 43.76], [3.71, 8.13, 42.1], [1.99, 8.16, 41.92], [4.02, 6.25, 41.61], [0.08, 8.13, 39.83], [2.11, 6.21, 39.53], [0.39, 6.26, 39.34], [0.18, 6.27, 37.68], [2.18, 8.16, 37.12], [2.4, 8.16, 35.47], [0.14, 8.21, 35.3], [2.15, 6.29, 35.02], [1.99, 8.18, 33.23], [4.0, 6.29, 32.91], [1.78, 6.25, 32.76], [1.96, 6.06, 31.1], [2.16, 4.35, 50.4], [2.39, 4.36, 48.75], [0.12, 4.35, 48.58], [2.08, 2.46, 48.25], [2.01, 4.35, 46.47], [3.99, 2.46, 46.17], [1.71, 2.46, 45.98], [1.92, 2.46, 44.32], [3.92, 4.35, 43.76], [3.71, 4.35, 42.1], [1.99, 4.38, 41.92], [4.02, 2.47, 41.61], [0.08, 4.35, 39.83], [2.11, 2.43, 39.53], [0.39, 2.48, 39.34], [0.18, 2.49, 37.68], [2.18, 4.38, 37.12], [2.42, 4.4, 35.47], [0.15, 4.36, 35.32], [2.12, 2.46, 34.93], [1.97, 4.38, 33.33], [4.01, 2.46, 32.86], [1.77, 2.52, 32.79], [1.98, 2.91, 31.09]], "largest_force_eV_per_A": 0.047}, "notes_on_the_results": {"warnings": ["In r²SCAN's narrower gaps the two crystals' bands overlap, so charge that passes between them may make the offsets too small."]}, "run_times": ["structure search with the learned potential PET-MAD and D3 (120 atoms): 199 s on 16 vCPUs (Intel Xeon).", "r²SCAN+rVV10 potentials and edges of a bulk crystal in our DFT code, 2 runs (4 to 16 atoms): 6 to 7 s each on 16 vCPUs (AMD EPYC, Intel Xeon).", "HSE06 band edges of a bulk crystal in our DFT code, 2 runs (4 to 16 atoms): 9 to 13 s each on 16 vCPUs (AMD EPYC, Intel Xeon).", "r²SCAN+rVV10 relaxation of a slab in our DFT code, 5 runs (48 to 120 atoms): 37 to 749 s each on 16 vCPUs (AMD EPYC).", "r²SCAN+rVV10 single point of a slab in our DFT code, 5 runs (48 to 120 atoms): 27 to 131 s each on 16 vCPUs (AMD EPYC)."]}